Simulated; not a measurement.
{"subject": "Diffusion of H as an interstitial along the Σ3 (111)[1-10] symmetric tilt boundary of RuAl (CsCl type)", "series": ["Interstitials diffusing along the Σ3 (111)[1-10] symmetric tilt boundary of RuAl (CsCl type), in which the moving element changes", "Diffusion of H as an interstitial along grain boundaries of RuAl (CsCl type), in which the boundary changes"], "method": "Plane-wave PAW r²SCAN, at a cutoff of 510 eV, with no spin–orbit coupling, zero-point energy, tunnelling or entropy. The periodic cell has 112 sites and one defect, 8.4 Å from its images. Its size is fixed, as are the atoms at its second boundary, 12.5 Å away. The perfect crystal's cell has 128 sites, and meshes that are about as dense. A learned potential proposed the defect's forms and the hops between them, some of several atoms at once, within about 4.5 Å of the boundary. An optimiser of ours then relaxed on r²SCAN's forces the forms that might be lowest, and the forms and saddles of the lowest routes, aiming at 0.03 eV/Å, on 6 k-points and with a Gaussian smearing of 0.25 eV. Those runs had no spin. Hops in which atoms pass from site to site in a ring round the cell, or that take an antisite about half its width from the rest of the defect, were left out. Each relaxed hop was traced from end to end, in steps that move no atom by more than about 0.7 Å, so a short one may have no points but its ends and its top. No frequencies were calculated. Each energy is a single point on 39 k-points, with a search for lower electronic states, extrapolated from a smearing of 0.15 eV. There the program solves a few k-points and interpolates to the rest, and the search's trials take a coarser mesh. The other methods are such single points on r²SCAN's deciding structures, on 39 k-points, scaled to their own volume of RuAl: PBEsol (480 eV, lengths × 0.9975) and RPBE (480 eV, lengths × 1.0131). Lengths, charges and moments are r²SCAN's. A route is a chain of hops that carries H on without end, at least partly along the named direction, and its migration barrier is its highest point over that defect's lowest form. Each migration barrier counts from the lowest state in its own cell, so where the boundary binds the mover it can have a higher one than the crystal and still carry more.", "known_errors": "In random cases without a gap, a second search, twice as hard and on another potential, changed the easiest direction's value by 0.03 eV on average (2% of the mean value), and by over 0.1 eV in 4 of 32, and the other direction's by 0.02 eV on average (1% of the mean value), and by over 0.1 eV in 3 of 32. In tests, mostly of metals' grain boundaries, a new search in a cell of about twice the area changed the easiest direction's value by 0.15 eV on average (8% of the mean value), and by over 0.1 eV in 7 of 12, and the other direction's by 0.13 eV on average (6% of the mean value), and by over 0.1 eV in 3 of 11. One ordered boundary or interface at 0 K isn't a real one, which is more disordered and has many routes.", "lab_check": "Too few measurements could be compared to pass or fail our migration barriers in conducting compounds. The mean error of r²SCAN was 1.56 eV for 3 loosely measured activation energies of guests in films of TiN (205% of their size, with all of ours too high). Such measurements disagree widely, and a film may have open gaps between its grains.", "clean_boundary": {"method": "r²SCAN", "crystal": "CsCl type", "sigma": 3, "disorientation_deg": 60.0, "energy_J_m2": 1.557, "excess_volume_A": 0.43, "roomiest_hole_radius_A": 2.08, "roomiest_hole_radius_in_the_bulk_A": 1.67, "repeat_in_coincidence_cells": 1, "found_by": "A search of 1,140 trials on interatomic potentials, ranked by the learned PET-MAD, varied the grains' slide, the boundary's number of atoms and its repeat, at the crystal's composition. r²SCAN relaxed the lowest candidates, and this is the lowest of those that ended soundly, or the simplest that ties with it."}, "in_the_perfect_crystal": [{"defect": "H as an interstitial", "searched": {"PET-MAD": {"starts": 19, "forms": 1, "paths": 26}, "r²SCAN": {"forms": 1, "paths": 1, "further_tops_looked_at": 5}}, "forms": [{"form": "A", "H": {"neighbours_A": {"Ru": [1.67, 1.67], "Al": [1.84, 1.84]}, "next_atom_beyond_those_A": 2.61, "Voronoi_volume_A3": 7.5, "Bader_charge_e": -0.55}, "over_the_lowest_form_eV": {"r²SCAN": 0.0}}], "main_hops": [{"hop": 1, "between_forms": ["A", "A"], "atoms_that_move_A": [["H", 2.98]], "H_at_the_top": {"neighbours_A": {"Ru": [1.68, 2.09, 2.1], "Al": [1.77, 1.77]}, "next_atom_beyond_those_A": 2.53, "Voronoi_volume_A3": 7.5, "Bader_charge_e": -0.6}, "top_over_its_two_ends_eV": {"r²SCAN": [0.2, 0.2]}, "top_over_the_lowest_form_eV": {"r²SCAN": 0.2}}], "lowest_route_in_any_direction": {"hops_in_a_repeat": 1, "repeat_A": 2.98, "highest_hop": 1, "migration_barrier_eV": {"r²SCAN": 0.2, "PBEsol": 0.19, "RPBE": 0.19}}}], "at_the_boundary": [{"defect": "H as an interstitial", "searched": {"PET-MAD": {"starts": 41, "forms": 6, "paths": 171}, "r²SCAN": {"forms": 3, "paths": 2, "further_tops_looked_at": 22}}, "forms": [{"form": "A", "H": {"height_A": 3.88, "neighbours_A": {"Ru": [1.68, 1.69], "Al": [1.89, 1.92]}, "next_atom_beyond_those_A": 2.48, "Voronoi_volume_A3": 7.8, "Bader_charge_e": -0.52}, "over_the_lowest_form_eV": {"r²SCAN": 0.0}}, {"form": "B", "H": {"height_A": 0.0, "neighbours_A": {"Ru": [1.79, 1.79], "Al": [2.15, 2.15, 2.29, 2.29]}, "next_atom_beyond_those_A": 3.34, "Voronoi_volume_A3": 9.6, "Bader_charge_e": -0.45}, "over_the_lowest_form_eV": {"r²SCAN": 0.03}}], "main_hops": [{"hop": 1, "between_forms": ["A", "A"], "atoms_that_move_A": [["H", 1.27]], "H_at_the_top": {"height_A": 3.97, "neighbours_A": {"Ru": [1.67, 2.14, 2.14], "Al": [1.8, 1.82]}, "next_atom_beyond_those_A": 2.77, "Voronoi_volume_A3": 8.1, "Bader_charge_e": -0.55}, "top_over_its_two_ends_eV": {"r²SCAN": [0.23, 0.23]}, "top_over_the_lowest_form_eV": {"r²SCAN": 0.23}}, {"hop": 2, "between_forms": ["A", "A"], "atoms_that_move_A": [["H", 2.95]], "H_at_the_top": {"height_A": 3.1, "neighbours_A": {"Ru": [1.67], "Al": [1.79, 1.79]}, "next_atom_beyond_those_A": 2.13, "Voronoi_volume_A3": 7.6, "Bader_charge_e": -0.58}, "top_over_its_two_ends_eV": {"r²SCAN": [0.31, 0.31]}, "top_over_the_lowest_form_eV": {"r²SCAN": 0.31}}], "lowest_route_along_[1-10]": {"hops_in_a_repeat": 2, "repeat_A": {"[1-10]": 4.22, "[11-2]": 0.0}, "highest_hop": 2, "migration_barrier_eV": {"r²SCAN": 0.31, "PBEsol": 0.31, "RPBE": 0.29}}, "lowest_route_along_[11-2]": {"hops_in_a_repeat": 2, "repeat_A": {"[1-10]": 2.11, "[11-2]": 3.65}, "highest_hop": 2, "migration_barrier_eV": {"r²SCAN": 0.31, "PBEsol": 0.31, "RPBE": 0.29}}}], "result": {"in the perfect crystal": {"migration_barrier_eV": {"r²SCAN": 0.2, "PBEsol": 0.19, "RPBE": 0.19}}, "along [1-10]": {"migration_barrier_eV": {"r²SCAN": 0.31, "PBEsol": 0.31, "RPBE": 0.29}}, "along [11-2]": {"migration_barrier_eV": {"r²SCAN": 0.31, "PBEsol": 0.31, "RPBE": 0.29}}, "segregation_energy_eV_negative_if_bound": {"r²SCAN": -0.04, "PBEsol": -0.1, "RPBE": -0.06}, "easiest_top_over_the_lowest_state_in_the_perfect_crystal_eV": {"r²SCAN": 0.27, "PBEsol": 0.21, "RPBE": 0.24}, "easiest_direction_less_the_perfect_crystal_eV": {"r²SCAN": 0.11, "PBEsol": 0.13, "RPBE": 0.1}, "agreement": "The methods agree on the sign. In r²SCAN, PBEsol and RPBE the migration barrier is higher along the boundary. They span 0.03 eV, or 23% of the largest.", "with_the_segregation_energy_counted": {"about": "That difference plus the segregation energy is the change in the activation energy of the flux that this defect carries, while it's dilute and in equilibrium with the perfect crystal. A strongly bound one soon fills its sites, and then gains less. Another defect may carry more.", "easiest_direction_less_the_perfect_crystal_eV": {"r²SCAN": 0.08, "PBEsol": 0.02, "RPBE": 0.05}, "agreement": "In r²SCAN that flux has a higher activation energy along the boundary. In PBEsol and RPBE the difference is within 0.05 eV of zero. They span 0.06 eV, or 75% of the largest."}, "log10_rates": {"about": "The common logarithm of (kT/h) exp(−E/kT), per second, with that migration barrier as E. The prefactor is assumed, and entropies and correlation are left out, so it may be off by a few powers of ten. It's for a defect that is already there.", "at_100_C": {"easiest direction": {"r²SCAN": 8.7, "PBEsol": 8.7, "RPBE": 9.0, "spread": 0.3}, "perfect crystal": {"r²SCAN": 10.2, "PBEsol": 10.3, "RPBE": 10.3, "spread": 0.1}}, "at_400_C": {"easiest direction": {"r²SCAN": 10.8, "PBEsol": 10.8, "RPBE": 11.0, "spread": 0.2}, "perfect crystal": {"r²SCAN": 11.6, "PBEsol": 11.7, "RPBE": 11.7, "spread": 0.1}}}}, "structures": {"of": "H as an interstitial, at the boundary, relaxed in r²SCAN", "cell_A": [[8.4373, 0.0, 0.0], [4.2186, 7.3069, 0.0], [0.0, 0.0, 24.9677]], "boundary_at_z_A": 12.48, "symbols": "Al Ru Al Al Ru Al Ru Al Al Ru Al Ru Al Al Ru Al Ru Al Al Ru Ru Al Ru Al Ru Al Ru Al Ru Al Ru Al Ru Al Ru Al Ru Al Ru Al Ru Al Ru Ru Al Ru Al Ru Al Ru Al Ru Al Ru Al Ru Al Ru Al Ru Al Ru Al Ru Al Ru Ru Al Ru Al Ru Al Ru Al Ru Al Ru Al Ru Al Ru Al Ru Al Ru Al Ru Al Ru Ru Al Ru Al Ru Al Ru Al Ru Al Ru Al Ru Al Ru Al Ru Al Ru Al Ru Al Ru H", "lowest_form_A": [[4.22, 1.22, 0.0], [2.11, 0.0, 1.16], [2.11, 2.44, 1.96], [2.11, 2.44, 23.01], [2.11, 0.0, 23.81], [6.33, 4.87, 0.0], [4.22, 3.65, 1.16], [4.22, 6.09, 1.96], [4.22, 6.09, 23.01], [4.22, 3.65, 23.81], [8.44, 1.22, 0.0], [6.33, 0.0, 1.16], [6.33, 2.44, 1.96], [6.33, 2.44, 23.01], [6.33, 0.0, 23.81], [10.55, 4.87, 0.0], [8.44, 3.65, 1.16], [8.44, 6.09, 1.96], [8.44, 6.09, 23.01], [8.44, 3.65, 23.81], [4.22, 1.22, 2.61], [2.11, -0.0, 3.75], [2.11, 2.44, 4.46], [4.22, 1.22, 5.36], [2.11, 0.0, 6.25], [2.14, 2.47, 7.0], [4.21, 1.23, 8.01], [2.14, -0.09, 8.74], [2.14, 2.48, 9.95], [4.24, 1.21, 10.55], [2.12, 0.01, 11.34], [2.11, 2.44, 12.54], [2.11, -0.0, 13.66], [4.21, 1.23, 14.45], [2.11, 2.44, 15.13], [2.11, 0.0, 16.25], [4.22, 1.22, 16.98], [2.11, 2.44, 17.86], [2.11, 0.0, 18.73], [4.22, 1.22, 19.61], [2.11, 2.44, 20.48], [2.11, -0.0, 21.22], [4.22, 1.22, 22.36], [6.33, 4.87, 2.61], [4.22, 3.65, 3.75], [4.22, 6.09, 4.49], [6.33, 4.88, 5.35], [4.23, 3.66, 6.24], [4.22, 6.09, 7.12], [6.33, 4.85, 7.98], [4.23, 3.66, 8.73], [4.23, 6.1, 9.87], [6.33, 4.88, 10.53], [4.22, 3.66, 11.33], [4.22, 6.09, 12.49], [4.22, 3.66, 13.65], [6.32, 4.87, 14.45], [4.21, 6.09, 15.1], [4.22, 3.66, 16.24], [6.33, 4.87, 16.98], [4.22, 6.09, 17.85], [4.22, 3.65, 18.73], [6.33, 4.87, 19.61], [4.22, 6.09, 20.48], [4.22, 3.65, 21.22], [6.33, 4.87, 22.36], [8.44, 1.22, 2.61], [6.33, -0.0, 3.76], [6.33, 2.43, 4.49], [8.44, 1.22, 5.36], [6.33, 0.0, 6.26], [6.32, 2.43, 7.12], [8.42, 1.21, 8.0], [6.31, -0.01, 8.76], [6.34, 2.45, 9.88], [8.43, 1.21, 10.58], [6.33, 0.01, 11.36], [6.33, 2.44, 12.49], [6.33, 0.0, 13.67], [8.44, 1.22, 14.46], [6.32, 2.43, 15.11], [6.33, 0.0, 16.25], [8.44, 1.22, 16.98], [6.33, 2.44, 17.85], [6.33, 0.0, 18.74], [8.44, 1.22, 19.61], [6.33, 2.44, 20.48], [6.33, -0.0, 21.22], [8.44, 1.22, 22.36], [10.55, 4.87, 2.61], [8.44, 3.65, 3.75], [8.44, 6.09, 4.49], [10.55, 4.88, 5.36], [8.44, 3.65, 6.24], [8.44, 6.09, 7.12], [10.55, 4.86, 8.01], [8.42, 3.68, 8.74], [8.44, 6.09, 9.87], [10.55, 4.91, 10.55], [8.45, 3.66, 11.34], [8.44, 6.1, 12.49], [8.43, 3.66, 13.66], [10.54, 4.86, 14.45], [8.44, 6.09, 15.11], [8.44, 3.66, 16.24], [10.54, 4.87, 16.98], [8.44, 6.09, 17.85], [8.44, 3.65, 18.73], [10.54, 4.87, 19.61], [8.44, 6.09, 20.48], [8.44, 3.65, 21.22], [10.55, 4.87, 22.36], [1.48, 1.7, 8.6]], "top_of_the_easiest_route_A": [[4.22, 1.22, 0.0], [2.11, 0.0, 1.16], [2.11, 2.44, 1.96], [2.11, 2.44, 23.01], [2.11, 0.0, 23.81], [6.33, 4.87, 0.0], [4.22, 3.65, 1.16], [4.22, 6.09, 1.96], [4.22, 6.09, 23.01], [4.22, 3.65, 23.81], [8.44, 1.22, 0.0], [6.33, 0.0, 1.16], [6.33, 2.44, 1.96], [6.33, 2.44, 23.01], [6.33, 0.0, 23.81], [10.55, 4.87, 0.0], [8.44, 3.65, 1.16], [8.44, 6.09, 1.96], [8.44, 6.09, 23.01], [8.44, 3.65, 23.81], [4.22, 1.22, 2.61], [2.11, 0.01, 3.75], [2.11, 2.44, 4.49], [4.22, 1.23, 5.36], [2.1, 0.02, 6.25], [2.11, 2.45, 7.11], [4.22, 1.23, 8.0], [2.11, 0.0, 8.75], [2.06, 2.42, 9.87], [4.22, 1.24, 10.52], [2.15, -0.02, 11.35], [2.12, 2.42, 12.49], [2.11, -0.02, 13.67], [4.22, 1.2, 14.46], [2.11, 2.41, 15.11], [2.11, -0.01, 16.25], [4.22, 1.2, 16.99], [2.11, 2.42, 17.85], [2.11, -0.01, 18.73], [4.22, 1.21, 19.61], [2.11, 2.43, 20.48], [2.11, -0.01, 21.22], [4.22, 1.21, 22.36], [6.33, 4.87, 2.61], [4.22, 3.66, 3.75], [4.22, 6.1, 4.49], [6.32, 4.88, 5.35], [4.22, 3.66, 6.24], [4.22, 6.1, 7.11], [6.31, 4.89, 7.98], [4.22, 3.64, 8.75], [4.22, 6.08, 9.85], [6.31, 4.86, 10.52], [4.22, 3.63, 11.33], [4.22, 6.05, 12.48], [4.22, 3.63, 13.66], [6.33, 4.84, 14.45], [4.22, 6.07, 15.1], [4.22, 3.64, 16.24], [6.33, 4.86, 16.98], [4.22, 6.08, 17.85], [4.22, 3.64, 18.73], [6.33, 4.86, 19.61], [4.22, 6.08, 20.48], [4.22, 3.65, 21.22], [6.33, 4.87, 22.36], [8.44, 1.22, 2.61], [6.33, 0.01, 3.75], [6.33, 2.44, 4.49], [8.44, 1.23, 5.35], [6.34, 0.02, 6.25], [6.32, 2.45, 7.11], [8.44, 1.24, 8.02], [6.33, 0.0, 8.75], [6.38, 2.43, 9.87], [8.44, 1.09, 10.79], [6.29, -0.02, 11.35], [6.32, 2.42, 12.49], [6.33, -0.02, 13.67], [8.44, 1.2, 14.46], [6.33, 2.41, 15.11], [6.33, -0.01, 16.25], [8.44, 1.2, 16.98], [6.33, 2.42, 17.85], [6.33, -0.01, 18.73], [8.44, 1.21, 19.61], [6.33, 2.43, 20.48], [6.33, -0.01, 21.22], [8.44, 1.21, 22.36], [10.55, 4.87, 2.61], [8.44, 3.66, 3.74], [8.44, 6.1, 4.49], [10.55, 4.88, 5.35], [8.44, 3.66, 6.22], [8.44, 6.12, 7.1], [10.57, 4.89, 7.98], [8.44, 3.83, 8.65], [8.44, 6.1, 9.88], [10.56, 4.86, 10.52], [8.44, 3.64, 11.31], [8.44, 6.05, 12.51], [8.44, 3.63, 13.63], [10.54, 4.84, 14.45], [8.44, 6.07, 15.11], [8.44, 3.64, 16.23], [10.55, 4.86, 16.98], [8.44, 6.08, 17.85], [8.44, 3.64, 18.73], [10.55, 4.86, 19.61], [8.44, 6.08, 20.48], [8.44, 3.64, 21.22], [10.55, 4.87, 22.36], [0.0, 2.19, 9.38]]}, "run_times": ["search for forms and paths on the learned potential PET-MAD (113 atoms): 823 s on 16 vCPUs (AMD EPYC).", "r²SCAN relaxations of forms, paths and saddles in the DFT code, 18 runs (113 to 129 atoms): 75 to 1,707 s each on 8 vCPUs (AMD EPYC, Intel Xeon).", "search for forms and paths on the learned potential PET-MAD, 11 runs (113 to 129 atoms): 2 to 672 s each on 8 vCPUs (AMD EPYC).", "r²SCAN single point, with a search for lower electronic states, in the DFT code, 7 runs (112 to 129 atoms): 30 to 41 s each on one H100.", "PBEsol stresses of the perfect crystal, for its lattice, in the DFT code (2 atoms): 5 s on 16 vCPUs (AMD EPYC).", "PBEsol single point, with a search for lower electronic states, in the DFT code, 4 runs (112 to 113 atoms): 345 to 786 s each on 8 vCPUs (AMD EPYC, Intel Xeon).", "RPBE stresses of the perfect crystal, for its lattice, in the DFT code (2 atoms): 5 s on 16 vCPUs (AMD EPYC).", "RPBE single point, with a search for lower electronic states, in the DFT code, 4 runs (112 to 113 atoms): 440 to 1,031 s each on 8 vCPUs (AMD EPYC, Intel Xeon).", "PBEsol single point, with a search for lower electronic states, in the DFT code, 2 runs (129 atoms): 24 to 34 s each on one H100.", "RPBE single point, with a search for lower electronic states, in the DFT code, 2 runs (129 atoms): 21 to 23 s each on one H100.", "r²SCAN single point, with a search for lower electronic states, in the DFT code (128 atoms): 307 s on 16 vCPUs (AMD EPYC).", "PBEsol single point, with a search for lower electronic states, in the DFT code (128 atoms): 22 s on one H200.", "RPBE single point, with a search for lower electronic states, in the DFT code (128 atoms): 21 s on one H200."]}